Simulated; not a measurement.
{"series": "Ideal strengths of zinc-blende GaN", "what_changes": "the load", "about": "These values are gathered from the members' own records, and the series may have further members that aren't given here. A pair of members is compared in the methods that have both. The methods disagree on it if two put it in opposite orders, each by more than any stated margin, and it's otherwise too close to tell if one is within that margin. Signs are counted likewise. A percentage is null where the mean size is within the margin. Agreement between methods doesn't show that they're right.", "quantities": [{"quantity": "the peak stress, in GPa", "methods_and_checks": [{"for": ["tension along [1 0 0]", "tension along [1 1 0]", "tension along [1 1 1]"], "about": "The ideal strength is the first peak of the true stress against the engineering strain, along a path that keeps the cell's periodicity and the symmetry that the load leaves. It is an upper bound for a crystal with no defects, and real ones usually fail far below it. Each functional followed its own path in VASP 6.6.1 (a patched build), but any value of HSE06's is an estimate from a single point. On the cases calculated so far, the main method missed its check against published measurements, most of them taken from abstracts or at second hand: the limit in tension should be at least the strength of the best whiskers, nanowires and sheets, and was 2.4 times that at the median of 31 axes. But it was over 10% below in 5, mostly fcc metals along [1 1 0], whose measurements are themselves doubtful. Over all, the order was right in 84% of the pairs whose measurements differ by over 30%."}, {"for": ["shear on (1 1 1) along [-1 -1 2]", "shear on (1 1 1) along [1 -1 0]", "shear on (1 1 1) along [1 1 -2]"], "about": "The ideal strength is the first peak of the true stress against the engineering strain, along a path that keeps the cell's periodicity and the symmetry that the load leaves. It is an upper bound for a crystal with no defects, and real ones usually fail far below it. Each functional followed its own path in VASP 6.6.1 (a patched build), but any value of HSE06's is an estimate from a single point. On the cases calculated so far, the main method missed its check against published measurements, most of them taken from abstracts or at second hand: a crystal's lowest limit in shear differed from the stress at an indenter's first pop-in by 38% (1.9 GPa) at the median of 22 crystals, and was the higher in 12, and the order was right in 83% of the pairs whose measurements differ by over 30%."}], "members": [{"member": "tension along [1 0 0]", "note": "In r²SCAN the path becomes unstable at about 32.8% strain and 70.5 GPa, which is 93% of its highest stress, by a soft phonon at q = (0, 1, 0). Beyond that the crystal would leave this path. It may fail there, or turn into a less symmetric form that carries more, which wasn't followed.", "r2SCAN": 76.0, "PBEsol": 70.2, "RPBE": 59.9, "HSE06": 82.5}, {"member": "tension along [1 1 0]", "r2SCAN": 35.0, "PBEsol": 32.6, "RPBE": 29.2, "HSE06": 35.8}, {"member": "tension along [1 1 1]", "r2SCAN": 34.6, "PBEsol": 33.6, "RPBE": 26.2, "HSE06": 35.0}, {"member": "shear on (1 1 1) along [-1 -1 2]", "note": "In r²SCAN the path becomes unstable at about 24.8% strain and 26.2 GPa, which is 80% of its highest stress, by a long elastic wave that runs along about (-0.4, 0, 0.9) in x, y and z and moves the atoms along (0, -1, 0). Beyond that the crystal would leave this path. It may fail there, or turn into a less symmetric form that carries more, which wasn't followed.", "r2SCAN": 32.7, "PBEsol": 30.6, "RPBE": 27.0, "HSE06": 33.4}, {"member": "shear on (1 1 1) along [1 -1 0]", "r2SCAN": 18.2, "PBEsol": 16.6, "RPBE": 16.4, "HSE06": 18.3}, {"member": "shear on (1 1 1) along [1 1 -2]", "note": "The peak is far out, so a distortion that the path forbids may well set in much earlier.", "r2SCAN": 17.8, "PBEsol": 16.1, "RPBE": 16.3, "HSE06": 17.9}], "agreement": {"margin": 0.2, "all methods": {"on_each_member's_sign": {"agree": 6, "disagree": 0}, "on_each_pair's_order": {"agree": 12, "disagree": 2, "too_close_to_tell": 1}}, "PBEsol against r2SCAN": {"on_each_member's_sign": {"agree": 6, "disagree": 0}, "on_each_pair's_order": {"agree": 14, "disagree": 1}, "mean_difference": -2.43, "mean_absolute_difference_as_percent_of_the_mean_size": 6.8, "mean_absolute_difference_in_changes_between_members_as_percent_of_their_mean_size": 7.8}, "RPBE against r2SCAN": {"on_each_member's_sign": {"agree": 6, "disagree": 0}, "on_each_pair's_order": {"agree": 13, "disagree": 1, "too_close_to_tell": 1}, "mean_difference": -6.55, "mean_absolute_difference_as_percent_of_the_mean_size": 18.3, "mean_absolute_difference_in_changes_between_members_as_percent_of_their_mean_size": 27.1}, "HSE06 against r2SCAN": {"on_each_member's_sign": {"agree": 6, "disagree": 0}, "on_each_pair's_order": {"agree": 15, "disagree": 0}, "mean_difference": 1.43, "mean_absolute_difference_as_percent_of_the_mean_size": 4.0, "mean_absolute_difference_in_changes_between_members_as_percent_of_their_mean_size": 10.0}}}, {"quantity": "the strain at the peak, in per cent", "methods_and_checks": [{"for": ["tension along [1 0 0]", "tension along [1 1 0]", "tension along [1 1 1]"], "about": "The ideal strength is the first peak of the true stress against the engineering strain, along a path that keeps the cell's periodicity and the symmetry that the load leaves. It is an upper bound for a crystal with no defects, and real ones usually fail far below it. Each functional followed its own path in VASP 6.6.1 (a patched build), but any value of HSE06's is an estimate from a single point. On the cases calculated so far, the main method missed its check against published measurements, most of them taken from abstracts or at second hand: the limit in tension should be at least the strength of the best whiskers, nanowires and sheets, and was 2.4 times that at the median of 31 axes. But it was over 10% below in 5, mostly fcc metals along [1 1 0], whose measurements are themselves doubtful. Over all, the order was right in 84% of the pairs whose measurements differ by over 30%."}, {"for": ["shear on (1 1 1) along [-1 -1 2]", "shear on (1 1 1) along [1 -1 0]", "shear on (1 1 1) along [1 1 -2]"], "about": "The ideal strength is the first peak of the true stress against the engineering strain, along a path that keeps the cell's periodicity and the symmetry that the load leaves. It is an upper bound for a crystal with no defects, and real ones usually fail far below it. Each functional followed its own path in VASP 6.6.1 (a patched build), but any value of HSE06's is an estimate from a single point. On the cases calculated so far, the main method missed its check against published measurements, most of them taken from abstracts or at second hand: a crystal's lowest limit in shear differed from the stress at an indenter's first pop-in by 38% (1.9 GPa) at the median of 22 crystals, and was the higher in 12, and the order was right in 83% of the pairs whose measurements differ by over 30%."}], "members": [{"member": "tension along [1 0 0]", "note": "In r²SCAN the path becomes unstable at about 32.8% strain and 70.5 GPa, which is 93% of its highest stress, by a soft phonon at q = (0, 1, 0). Beyond that the crystal would leave this path. It may fail there, or turn into a less symmetric form that carries more, which wasn't followed.", "r2SCAN": 42.5, "PBEsol": 40.0, "RPBE": 40.0}, {"member": "tension along [1 1 0]", "r2SCAN": 27.5, "PBEsol": 25.0, "RPBE": 27.5}, {"member": "tension along [1 1 1]", "r2SCAN": 13.6, "PBEsol": 13.8, "RPBE": 12.5}, {"member": "shear on (1 1 1) along [-1 -1 2]", "note": "In r²SCAN the path becomes unstable at about 24.8% strain and 26.2 GPa, which is 80% of its highest stress, by a long elastic wave that runs along about (-0.4, 0, 0.9) in x, y and z and moves the atoms along (0, -1, 0). Beyond that the crystal would leave this path. It may fail there, or turn into a less symmetric form that carries more, which wasn't followed.", "r2SCAN": 35.0, "PBEsol": 35.0, "RPBE": 33.3}, {"member": "shear on (1 1 1) along [1 -1 0]", "r2SCAN": 36.5, "PBEsol": 35.0, "RPBE": 37.0}, {"member": "shear on (1 1 1) along [1 1 -2]", "note": "The peak is far out, so a distortion that the path forbids may well set in much earlier.", "r2SCAN": 45.5, "PBEsol": 45.5, "RPBE": 49.0}], "agreement": {"margin": 2.0, "all methods": {"on_each_member's_sign": {"agree": 6, "disagree": 0}, "on_each_pair's_order": {"agree": 14, "disagree": 0, "too_close_to_tell": 1}}, "PBEsol against r2SCAN": {"on_each_member's_sign": {"agree": 6, "disagree": 0}, "on_each_pair's_order": {"agree": 14, "disagree": 0, "too_close_to_tell": 1}, "mean_difference": -1.05, "mean_absolute_difference_as_percent_of_the_mean_size": 3.3, "mean_absolute_difference_in_changes_between_members_as_percent_of_their_mean_size": 10.9}, "RPBE against r2SCAN": {"on_each_member's_sign": {"agree": 6, "disagree": 0}, "on_each_pair's_order": {"agree": 14, "disagree": 0, "too_close_to_tell": 1}, "mean_difference": -0.217, "mean_absolute_difference_as_percent_of_the_mean_size": 4.6, "mean_absolute_difference_in_changes_between_members_as_percent_of_their_mean_size": 18.3}}}]}